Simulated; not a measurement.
{"material": "amorphous Ge₂₉Ga₁₄Te₅₇", "family": "chalcogenide glasses", "design": {"Ge": 29, "As": 0, "Sb": 0, "Si": 0, "Ga": 14, "chalcogens": {"Te": 100}}, "nominal_atomic_percent": {"Ge": 29, "Ga": 14, "Te": 57.0}, "method": "One small cell of this glass, which a learned potential quenched from the melt. r²SCAN-D3 in the DFT code relaxed the atoms without spin, in a cell whose volume the potential had set, and HSE06 was run on the result. A gap lies between a cell's highest filled and lowest empty levels at Γ. The gap without tail states leaves about four orbitals per hundred atoms out of each band. The formation energy is from the elements' crystals, with no correction. The quench is many orders of magnitude faster than any real melt's, and the glass has no hydrogen or pores, so a deposited film may be denser or lighter. This composition may crystallise or unmix when it is really melted. In tests r²SCAN-D3 lowered the potential's resting cells by 20 to 75 meV/atom, so the potential's structures are approximate.", "check_against_measurements": "None of these values has been checked against measurements.", "atoms_in_the_cell": {"Ga": 12, "Ge": 24, "Te": 47}, "shows_crystalline_order": false, "formation_energy_ev_per_atom": -0.057, "r2scan_gap_ev": 0.453, "r2scan_gap_without_tail_states_ev": 1.045, "hse06_gap_ev": 0.685, "hse06_gap_without_tail_states_ev": 1.372, "relaxation": {"converged": true, "steps": 16, "energy_change_ev": -1.842, "largest_force_left_ev_per_angstrom": 0.045}, "structure_from_the_learned_potential": {"cubic_cell_side_angstrom": 13.912, "positions_angstrom": {"Ga": [[5.808, 0.478, 5.432], [7.459, 8.078, 2.374], [4.844, 6.616, 13.076], [1.979, 1.65, 12.414], [3.341, 8.691, 1.582], [13.353, 2.552, 0.902], [1.003, 13.732, 1.826], [2.597, 8.323, 11.266], [3.981, 3.941, 5.768], [13.585, 3.295, 9.456], [8.373, 0.649, 2.076], [8.121, 4.621, 0.212]], "Ge": [[3.496, 9.478, 8.04], [3.934, 12.204, 10.515], [11.357, 6.743, 0.507], [0.027, 11.744, 11.187], [8.011, 11.113, 12.557], [7.59, 1.043, 12.355], [7.953, 12.212, 8.771], [0.044, 0.199, 11.921], [2.957, 11.98, 4.584], [10.571, 9.69, 6.993], [4.694, 13.634, 2.25], [6.547, 5.581, 4.502], [11.558, 2.028, 6.334], [0.14, 5.46, 6.455], [0.376, 10.884, 8.872], [11.833, 1.086, 4.078], [3.347, 7.383, 3.748], [5.793, 4.314, 10.534], [13.626, 8.583, 4.863], [11.156, 8.506, 2.521], [8.126, 2.125, 7.386], [9.791, 5.005, 8.556], [3.959, 2.719, 9.491], [10.97, 4.2, 11.781]], "Te": [[9.423, 2.29, 0.171], [10.27, 8.809, 9.446], [12.898, 8.172, 12.735], [0.163, 2.627, 6.956], [10.198, 0.32, 7.655], [6.2, 10.736, 10.404], [9.33, 13.13, 11.325], [2.256, 6.972, 13.615], [4.297, 0.789, 11.486], [8.304, 7.145, 8.484], [9.309, 6.428, 12.604], [7.308, 2.082, 4.022], [2.66, 5.553, 7.323], [10.206, 13.169, 3.281], [13.336, 9.908, 2.569], [2.346, 10.842, 12.232], [12.188, 5.55, 9.568], [13.143, 4.742, 13.37], [12.116, 1.481, 10.606], [11.863, 10.661, 12.394], [2.105, 2.188, 1.128], [2.482, 9.447, 5.485], [4.925, 7.13, 10.508], [1.071, 8.322, 9.094], [12.685, 13.904, 0.342], [5.633, 4.098, 13.34], [0.686, 6.216, 3.829], [5.795, 8.767, 0.409], [4.341, 4.73, 3.234], [5.736, 12.019, 4.31], [2.647, 12.155, 8.138], [3.396, 1.448, 5.602], [10.871, 7.727, 5.147], [6.164, 0.255, 8.067], [8.298, 10.827, 6.447], [6.232, 4.602, 7.017], [11.978, 3.389, 2.92], [8.599, 5.68, 2.603], [2.741, 11.612, 1.83], [0.22, 13.799, 4.289], [1.869, 3.872, 10.915], [6.077, 8.207, 4.639], [9.126, 10.036, 2.011], [10.164, 4.21, 6.084], [12.677, 11.26, 6.821], [8.353, 3.197, 9.976], [6.787, 13.042, 0.493]]}}, "structure_relaxed_by_dft": {"cubic_cell_side_angstrom": 13.912, "positions_angstrom": {"Ga": [[5.723, 0.503, 5.316], [7.646, 8.25, 2.326], [4.839, 6.638, 13.114], [2.14, 1.922, 12.453], [3.415, 7.81, 1.999], [13.252, 2.746, 0.875], [0.848, 0.032, 1.923], [2.74, 8.288, 11.32], [3.824, 3.927, 5.516], [13.508, 3.107, 9.316], [8.326, 0.425, 2.073], [8.036, 4.488, 0.241]], "Ge": [[3.47, 9.495, 7.873], [4.445, 12.269, 10.322], [11.394, 6.704, 0.249], [0.554, 11.71, 11.631], [7.971, 10.904, 12.744], [7.787, 0.712, 12.216], [8.125, 12.342, 8.762], [0.378, 0.269, 12.007], [2.917, 12.209, 4.639], [10.551, 9.858, 7.148], [4.639, 13.894, 2.184], [6.315, 5.836, 4.185], [11.353, 2.083, 6.247], [13.771, 5.627, 6.48], [0.438, 10.918, 9.219], [11.559, 1.107, 3.979], [3.018, 7.082, 4.437], [5.551, 4.347, 10.557], [13.574, 8.628, 5.427], [11.379, 8.256, 2.84], [8.005, 2.104, 7.257], [9.561, 5.021, 8.471], [3.922, 2.645, 9.352], [10.774, 3.883, 11.688]], "Te": [[9.243, 2.144, 0.156], [10.335, 8.815, 9.544], [12.83, 8.102, 12.35], [13.885, 2.839, 6.721], [10.173, 0.593, 7.962], [6.577, 10.537, 10.176], [9.711, 12.78, 12.002], [2.231, 6.89, 13.525], [4.451, 1.123, 11.537], [8.265, 7.296, 8.576], [9.205, 6.104, 12.453], [7.332, 2.001, 3.887], [2.514, 5.516, 7.156], [10.319, 12.963, 2.962], [13.193, 10.116, 3.234], [2.994, 10.82, 12.213], [11.918, 5.314, 9.616], [13.04, 4.675, 13.049], [12.496, 0.914, 10.277], [12.748, 10.724, 13.301], [1.995, 2.408, 1.173], [2.455, 9.611, 5.4], [5.085, 7.215, 10.55], [1.189, 8.351, 9.165], [12.719, 0.149, 0.222], [5.522, 4.109, 13.39], [0.432, 6.285, 3.894], [5.644, 8.676, 0.643], [4.275, 4.768, 2.929], [5.616, 12.106, 4.049], [2.559, 12.151, 8.21], [3.255, 1.4, 5.225], [10.752, 7.845, 5.479], [6.107, 0.114, 7.934], [8.455, 11.115, 6.377], [6.191, 4.686, 6.511], [11.783, 3.437, 2.849], [8.469, 5.673, 2.593], [2.623, 12.016, 1.852], [13.897, 0.05, 4.339], [1.808, 3.879, 10.642], [6.504, 8.362, 4.69], [9.532, 9.782, 1.517], [9.916, 4.27, 5.993], [12.776, 11.342, 7.168], [8.075, 3.231, 9.865], [6.663, 13.019, 0.371]]}}, "run_times": ["a learned potential's quench at 0.5 K/ps in LAMMPS, 4 melts to a run, 4 runs (400 atoms): 4,576 to 5,811 s each on 4 vCPUs (AMD EPYC, Intel Xeon).", "a learned potential's quench of 6 small cells in LAMMPS (83 atoms): 187 s on 4 vCPUs (AMD EPYC).", "r²SCAN-D3 relaxation, 6 runs (78 to 83 atoms): 119 to 436 s each on 16 vCPUs (AMD EPYC).", "r²SCAN-D3 single point, 6 runs (78 to 83 atoms): 12 to 15 s each on 16 vCPUs (AMD EPYC, Intel Xeon).", "HSE06 single point, 6 runs (78 to 83 atoms): 28 to 66 s each on 16 vCPUs (AMD EPYC, Intel Xeon)."]}